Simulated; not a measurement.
{"material": "Cmcm Sr₃Sn₂O₇(100) on Pbca PdSe₂(001)", "family": "junctions of semiconductors and insulators", "design": {"substrate": "PdSe2", "film": "Sr3Sn2O7", "fit": 1}, "method": "One abrupt interface between two stoichiometric slabs in vacuum, at 0 K, with the film strained to the substrate. Indices are on the axes of each space group's standard setting. Each crystal was relaxed beforehand in r²SCAN+rVV10 in VASP. The learned potential PET-MAD ranked its faces and endings, and with D3 chose the arrangement, and but for magnetic metals and some other magnets set the film's thinning and inner displacements and each slab's far face, which DFT holds as they are. r²SCAN+rVV10 in our DFT code (PAW, 480 eV, dipole correction) relaxed up to 6 Å on each side of the interface, and the same atoms of each slab alone, for up to three pairs of endings. The values are those of the pair with the highest work of separation less the cost of its two cuts, which is the potential's less what the bare slabs gain in DFT. Band edges are those of the unstrained bulk crystals in HSE06, plus any spin–orbit shift, lined up by the atoms' potentials in each slab's middle, and followed to the interface along any field there. The spin–orbit shifts of PdSe₂ are HSE06's own, on that build. They're how far the whole zone's edges move, against the mean potential, when the coupling is turned on. The spin–orbit shifts of Sr₃Sn₂O₇ are from r²SCAN in VASP.", "check_against_measurements": {"summary": "The valence offsets were compared with published measurements on 103 pairs, whatever face was measured, and the conduction offsets on 40, many of them derived from measured gaps. They were 0.91 and 0.93 eV off (root mean square). Half of the valence offsets were within 0.38 eV, but 19 missed by over 1 eV, and the worst by 3.9 eV. Sorted afterwards, those with a face that is said to be made neutral by a partly filled plane, or with a warning of a field, did no better than predicting no change, and those with a gap of over 6 eV were about 1.2 eV off. The work and the dipole are unchecked. About a fifth of the library was added after this comparison: most of its magnets, ordered alloys and semimetals, every crystal of over 24 atoms, and those with Pr, Nd or a noble gas.", "properties": {"valence offset": {"bar": "missed, with a mean error in a change of 0.92 eV, against a bar of 0.35 and 1.76 for predicting no change", "least_change_taken_as_resolved": "0.95 eV"}, "conduction offset": {"bar": "missed, with a mean error in a change of 0.70 eV, against a bar of 0.35 and 1.42 for predicting no change", "least_change_taken_as_resolved": "0.95 eV"}}}, "known_limit": "Our DFT code often warns that a k-mesh, which is shifted off Γ, lacks the crystal's symmetry. For 107 bulk crystals with that warning, the HSE06 gaps were within 0.1 eV of VASP's. Its effect on the slabs is untested.", "warnings": ["Nothing tests how far the two crystals would react in time, or whether this interface could be grown. Other faces, endings or oxygen contents can give very different values."], "caution": "Some of these results are doubtful; see the notes after them.", "substrate": {"formula": "PdSe2", "space_group": "Pbca", "lattice_lengths_A": [5.777, 5.901, 7.745], "face": "(001)", "cells_in_the_ending": 1, "outer_planes_before_relaxing": "Se₂, Pd₂ at 0.7 Å, Se₂ at 1.4 Å", "on_the_relaxed_bare_face": "each element's outermost atom lies at a depth of 0.0 Å for Se and 0.8 Å for Pd", "hse06_gap_eV": 0.6, "r2scan_rvv10_gap_without_spin_orbit_coupling_eV": 0.07, "spin_orbit_coupling_included": true, "bare_ionisation_energy_eV": 5.09, "bare_electron_affinity_eV": 4.49}, "film": {"formula": "Sr3Sn2O7", "space_group": "Cmcm", "lattice_lengths_A": [20.533, 5.791, 5.709], "face": "(100)", "cells_in_the_ending": 1, "outer_planes_before_relaxing": "Sr₂O₂, Sn₂O₂ at 1.9 Å, O₂ at 2.3 Å", "on_the_relaxed_bare_face": "each element's outermost atom lies at a depth of 0.0 Å for O, 0.2 Å for Sr and 2.0 Å for Sn", "note": "The lattice lengths are the unstrained crystal's, and the bare levels the strained film's.", "hse06_gap_eV": 4.12, "r2scan_rvv10_gap_without_spin_orbit_coupling_eV": 3.16, "spin_orbit_coupling_included": true, "bare_ionisation_energy_eV": 5.44, "bare_electron_affinity_eV": 1.32}, "fit": "1 cell of Sr₃Sn₂O₇(100) on 1 of PdSe₂(001), with [001] along [100], in 34.1 Å² and 84 atoms; the film is strained by +1.9% and +1.2% in the plane and −1.0% along its normal", "values": {"valence_offset_eV": -1.57, "conduction_offset_eV": 1.96, "work_of_separation_J_per_m2": 0.48, "shortest_distance_across_A": 2.57, "interface_dipole_eV": -1.21, "alignment": "straddling (type I), with the lower conduction edge in PdSe₂ and the higher valence edge in PdSe₂"}, "standard_errors": {}, "definitions": {"valence_offset_eV": "The film's valence edge less the substrate's.", "conduction_offset_eV": "The film's conduction edge less the substrate's.", "work_of_separation_J_per_m2": "The energy to part the interface into two relaxed slabs, with the film still strained.", "shortest_distance_across_A": "The shortest distance between an atom of the substrate and one of the film.", "interface_dipole_eV": "How far joining raises the film's levels against the substrate's, from where a common vacuum level puts them."}, "search": ["the learned potential PET-MAD, with D3's dispersion, relaxed 32 placings, and has a work of separation of 0.56 J/m² for this one", "PdSe₂ ends, before relaxing and in one cell of its face, in Se₂, Pd₂ at 0.7 Å, Se₂ at 1.4 Å", "Sr₃Sn₂O₇ ends, before relaxing and in one cell of its face, in Sr₂O₂, Sn₂O₂ at 1.9 Å, O₂ at 2.3 Å"], "other_endings": [], "bonding": "shortest distance across 2.57 Å (O–Se, the film's atom first); contacts within 1.17 times their covalent radii and 0.7 Å of both atoms' shortest: Sr–Se 2.9 per nm² at 3.13 Å, Sr–Pd 5.9 per nm² at 3.75–3.77 Å", "structure": {"cell_A": [[5.777, 0.0, 0.0], [0.0, 5.901, 0.0], [0.0, 0.0, 56.0]], "symbols": "Se Se Pd Pd Se Se Se Se Pd Pd Se Se Se Se Pd Pd Se Se Se Se Pd Pd Se Se Se Se Pd Pd Se Se Se Se Pd Pd Se Se O O Sr Sr O O Sn Sn O O Sr Sr O O O O Sn Sn O O Sr Sr O O O O Sr Sr O O Sn Sn O O Sr Sr O O O O Sn Sn O O Sr Sr O O", "substrate_atoms": 36, "positions_from_the_learned_potential_A": [[5.14, 5.23, 7.38], [3.53, 2.28, 7.38], [2.92, 0.04, 8.17], [5.75, 2.99, 8.17], [0.64, 0.72, 8.83], [2.25, 3.67, 8.83], [3.53, 0.69, 11.19], [5.13, 3.64, 11.19], [0.0, 0.0, 11.9], [2.89, 2.95, 11.9], [2.24, 5.2, 12.62], [0.65, 2.25, 12.62], [5.13, 5.2, 15.05], [3.53, 2.25, 15.05], [2.89, 0.0, 15.77], [0.0, 2.95, 15.77], [0.65, 0.7, 16.49], [2.24, 3.65, 16.49], [3.53, 0.7, 18.92], [5.13, 3.65, 18.92], [0.0, 0.0, 19.64], [2.89, 2.95, 19.64], [2.24, 5.2, 20.36], [0.65, 2.25, 20.36], [5.13, 5.2, 22.79], [3.53, 2.25, 22.79], [2.89, 0.0, 23.52], [0.0, 2.95, 23.52], [0.64, 0.69, 24.23], [2.24, 3.64, 24.22], [3.56, 0.73, 26.59], [5.16, 3.65, 26.6], [0.02, 0.03, 27.3], [2.88, 2.96, 27.3], [2.25, 5.2, 27.93], [0.63, 2.27, 28.17], [1.16, 4.09, 48.62], [4.05, 1.87, 48.62], [1.15, 1.64, 48.37], [4.04, 4.32, 48.37], [2.59, 0.04, 46.89], [5.48, 0.01, 46.88], [1.16, 4.47, 46.64], [4.05, 1.49, 46.64], [2.61, 2.99, 46.33], [5.5, 2.97, 46.32], [4.05, 4.44, 44.63], [1.17, 1.52, 44.63], [4.04, 1.08, 44.64], [1.16, 4.87, 44.64], [2.6, 2.98, 42.93], [5.49, 2.98, 42.94], [4.05, 1.5, 42.64], [1.16, 4.46, 42.64], [2.61, 0.03, 42.4], [5.49, 0.03, 42.4], [4.05, 4.37, 40.86], [1.16, 1.59, 40.86], [4.05, 1.84, 40.63], [1.16, 4.12, 40.63], [1.15, 1.18, 38.49], [4.06, 4.78, 38.49], [1.16, 4.54, 38.26], [4.05, 1.42, 38.26], [2.6, 2.98, 36.73], [5.49, 2.98, 36.72], [1.16, 1.51, 36.48], [4.05, 4.45, 36.48], [2.61, 0.03, 36.19], [5.49, 0.03, 36.19], [4.13, 1.5, 34.47], [1.24, 4.45, 34.5], [3.97, 4.04, 34.48], [1.1, 1.92, 34.49], [2.77, 0.23, 32.77], [5.67, 5.73, 32.81], [4.0, 4.44, 32.48], [1.12, 1.51, 32.49], [2.35, 3.2, 32.25], [5.24, 2.73, 32.25], [3.83, 1.36, 30.6], [0.91, 4.56, 30.71], [4.18, 4.82, 30.53], [1.27, 1.12, 30.5]], "relaxed_positions_A": [[5.14, 5.23, 7.38], [3.53, 2.28, 7.38], [2.92, 0.04, 8.17], [5.75, 2.99, 8.17], [0.64, 0.72, 8.83], [2.25, 3.67, 8.83], [3.53, 0.69, 11.19], [5.13, 3.64, 11.19], [0.0, 0.0, 11.9], [2.89, 2.95, 11.9], [2.24, 5.2, 12.62], [0.65, 2.25, 12.62], [5.13, 5.2, 15.05], [3.53, 2.25, 15.05], [2.89, 0.0, 15.77], [0.0, 2.95, 15.77], [0.65, 0.7, 16.49], [2.24, 3.65, 16.49], [3.53, 0.7, 18.92], [5.13, 3.65, 18.92], [0.0, 0.0, 19.64], [2.89, 2.95, 19.64], [2.24, 5.2, 20.36], [0.65, 2.25, 20.36], [5.13, 5.2, 22.79], [3.53, 2.25, 22.79], [2.89, 0.0, 23.52], [0.0, 2.95, 23.52], [0.65, 0.7, 24.23], [2.24, 3.65, 24.23], [3.57, 0.72, 26.62], [5.15, 3.63, 26.6], [0.02, 0.0, 27.31], [2.88, 2.93, 27.32], [2.25, 5.17, 27.95], [0.63, 2.24, 28.23], [1.17, 4.1, 48.59], [4.06, 1.87, 48.59], [1.16, 1.65, 48.35], [4.05, 4.32, 48.35], [2.6, 0.05, 46.87], [5.48, 0.02, 46.86], [1.17, 4.48, 46.62], [4.06, 1.5, 46.62], [2.62, 3.0, 46.31], [5.51, 2.98, 46.3], [4.06, 4.45, 44.6], [1.17, 1.53, 44.6], [4.04, 1.09, 44.61], [1.17, 4.88, 44.61], [2.61, 2.99, 42.91], [5.5, 2.99, 42.91], [4.06, 1.51, 42.61], [1.17, 4.47, 42.62], [2.61, 0.04, 42.37], [5.5, 0.04, 42.37], [4.06, 4.38, 40.84], [1.17, 1.6, 40.84], [4.06, 1.85, 40.61], [1.17, 4.13, 40.61], [1.16, 1.18, 38.47], [4.06, 4.79, 38.47], [1.17, 4.55, 38.24], [4.06, 1.43, 38.24], [2.61, 2.99, 36.71], [5.5, 2.99, 36.7], [1.17, 1.52, 36.46], [4.06, 4.46, 36.46], [2.61, 0.04, 36.17], [5.5, 0.04, 36.16], [4.12, 1.51, 34.46], [1.23, 4.46, 34.49], [3.98, 4.05, 34.46], [1.11, 1.93, 34.46], [2.76, 0.22, 32.74], [5.67, 5.75, 32.77], [4.0, 4.45, 32.46], [1.13, 1.52, 32.46], [2.37, 3.19, 32.22], [5.25, 2.75, 32.21], [3.85, 1.37, 30.59], [0.91, 4.56, 30.71], [4.19, 4.83, 30.5], [1.28, 1.13, 30.46]], "largest_force_eV_per_A": 0.014}, "notes_on_the_results": {"warnings": ["The comparison with measurements had no search of the whole zone, and took every spin–orbit shift from r²SCAN, so it doesn't test how the edges of PdSe₂ are found here."]}, "run_times": ["structure search with the learned potential PET-MAD and D3 (84 atoms): 192 s on 16 vCPUs (AMD EPYC).", "r²SCAN+rVV10 potentials and edges of a bulk crystal in our DFT code, 2 runs (12 to 24 atoms): 7 to 11 s each on 16 vCPUs (AMD EPYC).", "HSE06 band edges of a bulk crystal in our DFT code (12 atoms): 19 s on 16 vCPUs (AMD EPYC).", "HSE06 band edges of a bulk crystal in our DFT code (24 atoms): 8 s on 60 vCPUs (AMD EPYC).", "r²SCAN+rVV10 relaxation of a slab in our DFT code, 3 runs (36 to 84 atoms): 44 to 434 s each on 16 vCPUs (AMD EPYC, Intel Xeon).", "r²SCAN+rVV10 single point of a slab in our DFT code, 3 runs (36 to 84 atoms): 22 to 241 s each on 16 vCPUs (AMD EPYC, Intel Xeon).", "HSE06 band edges of PdSe₂, at listed points and over the zone, in our DFT code (12 atoms): 21 s on 16 vCPUs (AMD EPYC).", "HSE06 band edges of PdSe₂ over the zone, without and with spin–orbit coupling, each started from r²SCAN, in our DFT code (12 atoms): 339 s on 16 vCPUs (Intel Xeon).", "HSE06 band edges of Sr₃Sn₂O₇, at listed points and over the zone, in our DFT code (24 atoms): 26 s on 16 vCPUs (AMD EPYC)."]}